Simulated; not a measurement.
{"reaction": "Mo(CH2CHCH2)Cp(CO) + N2H4 → Mo(CH2CHCH2)(NH2)2Cp(CO)", "what": "Oxidative addition in the gas: the metal inserts into the N–NH2 bond of N2H4.", "abbreviations": {"Cp": "cyclopentadienyl, C5H5", "CH2CHCH2": "allyl"}, "about": "One reaction of two uncharged molecules in the gas. The first is a precursor for atomic layer or chemical vapour deposition, a fragment of one or the product of its earlier exchanges, and the other a co-reactant, etchant, by-product or radical that it may meet. Such reactions run where doses overlap, and are only analogues of those on a surface. The reaction was listed by rule, so the same pair may react faster in another way, and its molecules may never have been made. Each is taken as a monomer, though some, such as BH3 and many of Al's, dimerise. Formulas show which atoms are joined, and no multiple bonds.", "method": {"program": "PySCF 2.15.1, in Gaussian basis sets with density fitting. Elements beyond Kr have scalar-relativistic core potentials, and lighter ones no relativity.", "search": "The learned potential OrbMol-v2 searched each molecule's shapes, conformers and spins. It sought the path from random guesses with the bonds half made, and by drawing the free molecules together, and followed each saddle down on both sides. Isomers of one complex are taken to interconvert freely.", "structures": "The lowest few forms of each molecule and the lowest path's saddles were relaxed in ωB97X-D3(BJ), in def2-TZVP with def2-SVP on C and H. So were that path's intermediates, and the reactants' complex and the deepest one where the potential binds them by over 34 kJ/mol, in one whole spin. That functional also gave the harmonic vibrations (by finite differences), the dipoles, the Mayer bond orders and the Hirshfeld charges, whose free atoms are spherical, spin-restricted Hartree–Fock ones.", "energies": "Single points on those structures in def2-TZVPD, with no counterpoise correction. ωB97M-V is the main method, and each molecule has the spin that is lowest in it. Open shells are unrestricted, and so is a singlet saddle, pair's complex or molecule with a partly filled d shell, where ωB97X-D3(BJ) finds that lower. Those states were tested for stability only in that functional, from which the others start. The d⁰ molecules of Cr, Ru and Os were tested too, unless a doubt says otherwise, but are taken as open shells only where all four functionals prefer that by 8 kJ/mol or more, since exact exchange favours it. Other singlet molecules are restricted and untested. r²SCAN has no exact exchange, and usually puts barriers too low. Spin–orbit coupling is left out, but for the levels of free O, OH and halogen atoms, which are from separate first-order PBE0 runs in our DFT code.", "thermal_terms": "Ideal gases at 1 bar, of rigid rotors with unscaled harmonic vibrations, each in one conformer. The entropy of modes under about 100 cm⁻¹ is damped by Grimme's formula. All the methods share these terms."}, "known_errors": ["Against measurements on small molecules, ωB97M-V missed three of our five marks. Its reaction enthalpies are off by 7 kJ/mol on average (8%) in 27 cases with no transition metal, which passed, and by 20 (24%) in 14 with one, which missed. Its 16 rates of abstraction are off threefold on average, which passed. Its 12 other rates are off twentyfold, and their changes between like cases by 106%, which missed. The worst are its only two of transition metals: Ti(NMe2)4 with NH3 is ten million times too slow, for no known reason, and Fe(CO)4 with H2, which changes spin, 20,000 times too fast. Its 20 activation energies are off by 7 kJ/mol (42%), which missed. In that order CCSD(T), which lacks that Ti case, is off by 6%, 16%, elevenfold, eightfold and 21%. Four more cases have no calculated rate. Nearly all the rates are of silanes and germanes, and none is of Mo, W, Ru, Rh or Ir, nor of an exchange between centres, a silylation, an addition to an oxo or a transfer of O.", "In 47 random cases with a rate, most of them small, a separate search from other random starts gave one over ten times higher in 1 (2%), by 300,000 times, and over ten times lower in 2.", "DFT refines only the potential's lowest saddle for a stage, unless that fails. "], "molecules": {"Mo(CH2CHCH2)Cp(CO)": {"spin": "singlet", "other_spins_over_it_kJ_mol": {"triplet": {"ωB97M-V": 10.3, "PW6B95-D3(BJ)": 19.9, "PBE0-D3(BJ)": 11.0, "r²SCAN-D4": 9.8}}, "charges_e": ["Mo +0.43"], "dipole_D": 2.47, "symmetry_number": 1}, "N2H4": {"spin": "singlet", "reacting_bonds": ["N–N 1.42 Å, order 1.08"], "charges_e": ["N -0.23"], "dipole_D": 2.04, "symmetry_number": 2}, "Mo(CH2CHCH2)(NH2)2Cp(CO)": {"spin": "singlet", "reacting_bonds": ["Mo–N 1.96 Å, order 1.17", "Mo–N 1.98 Å, order 1.08"], "charges_e": ["Mo +0.55"], "dipole_D": 2.3, "symmetry_number": 1}}, "the_parted_bond_in_the_product": "N–N 3.30 Å, order 0.06", "reaction_enthalpy_at_298_K_kJ_mol": {"ωB97M-V": -152.5, "PW6B95-D3(BJ)": -153.0, "PBE0-D3(BJ)": -150.8, "r²SCAN-D4": -186.8, "range": "36.0 kJ/mol, 22% of their mean size", "signs": "agree"}, "of_which_zero_point_kJ_mol": 0.4, "reaction_entropy_at_298_K_J_mol_K": -168.1, "ωB97M-V_reaction_free_energy_at_1_bar_kJ_mol": {"100 °C": -89.6, "200 °C": -73.0, "300 °C": -56.8, "400 °C": -40.8}, "doubts": ["A single product has to lose its energy in collisions, so at a reactor's low pressure the rate can be far lower, or the product may fall apart in another way."], "run_times": ["search over shapes, conformers and spins, with the learned potential OrbMol-v2, 2 runs (6 to 21 atoms): 16 to 292 s each on 4 vCPUs (AMD EPYC).", "ωB97X-D3(BJ) relaxations and vibrations, and single points in four functionals, in PySCF (21 atoms): 5,896 s on 8 vCPUs (AMD EPYC).", "ωB97X-D3(BJ) relaxations and vibrations, and single points in four functionals, in PySCF (6 atoms): 35 s on 4 vCPUs (AMD EPYC).", "search over shapes, conformers and spins, with the learned potential OrbMol-v2 (27 atoms): 647 s on 16 vCPUs (AMD EPYC).", "ωB97X-D3(BJ) relaxations and vibrations, and single points in four functionals, in PySCF (27 atoms): 7,193 s on 16 vCPUs (AMD EPYC).", "search for a reaction's path, with the learned potential OrbMol-v2, 3 runs (27 atoms): 1,816 to 2,382 s each on 16 vCPUs (AMD EPYC).", "ωB97X-D3(BJ) saddle search and vibrations, and single points in four functionals, in PySCF (27 atoms): 16,026 s on 16 vCPUs (Intel Xeon).", "ωB97X-D3(BJ) relaxation of a complex, its vibrations, and single points in four functionals, in PySCF (27 atoms): 2,862 s on 16 vCPUs (AMD EPYC)."]}